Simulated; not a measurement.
{"formula": "MgP2", "space_group": "Cmce", "property": "Seebeck coefficient against doping and temperature", "of": {"carriers": "electrons"}, "method": {"name": "Boltzmann equation at a constant relaxation time, on HSE06's bands with spin–orbit coupling, as our own script fitted them to its levels and r²SCAN's", "program": "The DFT code and BoltzTraP2 26.3.1", "known_error": "In our tests on 16 doped crystals with gaps under 1 eV in r²SCAN, it missed 66 measured coefficients by 20 μV/K in the median, and nine in ten by under 70. Our checks add no k-points between the lines that a note describes, so a value can occasionally be off by several times what they show, above all where many bands cross near an edge, as in a supercell."}, "notes": ["Each mass is that of one parabolic band with as many electrons and the same conductivity or Seebeck coefficient.", "The values without an axis are for grains of all orientations side by side.", "While one sign of carrier conducts, the coefficient depends on how the relaxation time changes with energy, and not on its length. The second set of values has scattering in proportion to the density of states, which in doped crystals missed measurements by more, nearly always falling short, and sometimes had the wrong sign.", "Doping only moves the Fermi level in the static crystal's bands, which is crude at 10²¹ per cm³. Phonon drag and polarons are left out, and whether the crystal can be so doped or so heated isn't calculated."], "caution": "Some of these results are doubtful; see the notes after them.", "structure": {"cell": {"a": 7.445, "b": 8.331, "c": 10.891}, "sites": [["Mg", "4a", 0, 0, 0], ["Mg", "8f", 0, 0.1859, 0.357], ["P", "8f", 0, 0.2212, 0.6141], ["P", "16g", 0.2303, 0.0632, 0.6501]], "relaxed_in": "r²SCAN", "starting_structure": "a guess, made by putting other elements into another crystal's structure, and relaxing or resizing it with learned potentials"}, "values": {"net_doping_per_cm3": [1e+18, 1e+19, 1e+20, 1e+21], "seebeck_coefficient_microvolt_per_K": {"300 K": [-291, -121, -51, null], "600 K": [-397, -214, -112, null], "900 K": [-491, -303, -173, null]}, "seebeck_coefficient_with_scattering_by_density_of_states_microvolt_per_K": {"300 K": [-241, -78, 9, null], "600 K": [-325, -139, -3, null], "900 K": [-384, -192, -35, null]}, "seebeck_coefficient_by_axis_microvolt_per_K": {"a": {"300 K": [-292, -121, -56, null], "600 K": [-401, -219, -121, null], "900 K": [-501, -314, -185, null]}, "b": {"300 K": [-294, -124, -52, null], "600 K": [-401, -218, -115, null], "900 K": [-496, -308, -177, null]}, "c": {"300 K": [-288, -117, -44, null], "600 K": [-387, -202, -94, null], "900 K": [-471, -282, -151, null]}}, "conductivity_over_relaxation_time_1e18_per_ohm_m_s": {"300 K": [0.13, 1.2, 9.4, null], "600 K": [0.12, 1.1, 8.8, null], "900 K": [0.1, 0.97, 8.0, null]}, "conductivity_over_relaxation_time_by_axis_1e18_per_ohm_m_s": {"a": {"300 K": [0.11, 1.1, 8.6, null], "600 K": [0.1, 0.98, 8.2, null], "900 K": [0.09, 0.88, 7.6, null]}, "b": {"300 K": [0.16, 1.6, 12, null], "600 K": [0.15, 1.4, 12, null], "900 K": [0.13, 1.3, 11, null]}, "c": {"300 K": [0.12, 1.1, 7.1, null], "600 K": [0.1, 0.95, 6.4, null], "900 K": [0.081, 0.77, 5.7, null]}}, "undoped_seebeck_coefficient_microvolt_per_K": {"600 K": -554, "900 K": -380}, "undoped_seebeck_coefficient_with_scattering_by_density_of_states_microvolt_per_K": {"600 K": -1029, "900 K": -688}, "undoped_seebeck_coefficient_by_axis_microvolt_per_K": {"a": {"600 K": -508, "900 K": -361}, "b": {"600 K": -488, "900 K": -344}, "c": {"600 K": -715, "900 K": -468}}, "undoped_conductivity_over_relaxation_time_1e18_per_ohm_m_s": {"600 K": 9.9e-06, "900 K": 0.0013}, "undoped_conductivity_over_relaxation_time_by_axis_1e18_per_ohm_m_s": {"a": {"600 K": 8.8e-06, "900 K": 0.0012}, "b": {"600 K": 1.3e-05, "900 K": 0.0017}, "c": {"600 K": 7.9e-06, "900 K": 0.00097}}, "undoped_carriers_of_each_sign_per_cm3": {"600 K": 62000000000000.0, "900 K": 9400000000000000.0}, "fermi_level_above_the_conduction_band_bottom_eV": {"300 K": [-0.02, 0.07, 0.28, null], "600 K": [-0.1, 0.04, 0.25, null], "900 K": [-0.22, -0.03, 0.2, null]}, "conductivity_mass_in_electron_masses": {"300 K": [0.22, 0.23, 0.3, null], "600 K": [0.24, 0.25, 0.32, null], "900 K": [0.28, 0.29, 0.35, null]}, "seebeck_mass_in_electron_masses": {"300 K": [0.2, 0.21, 0.37, null], "600 K": [0.24, 0.25, 0.44, null], "900 K": [0.33, 0.35, 0.54, null]}, "highest_power_factor_over_relaxation_time_1e10_W_per_m_K2_s": {"300 K": 6.8, "600 K": 27, "900 K": 56}, "doping_at_that_power_factor_per_cm3": {"300 K": 6e+20, "600 K": 7e+20, "900 K": 8e+20}, "seebeck_coefficient_at_that_power_factor_microvolt_per_K": {"300 K": -42, "600 K": -81, "900 K": -111}, "with_a_coefficient_of_at_least_100_microvolt_per_K": {"highest_power_factor_over_relaxation_time_1e10_W_per_m_K2_s": {"300 K": 1.8, "600 K": 18}, "doping_at_that_power_factor_per_cm3": {"300 K": 8e+18, "600 K": 2e+20}, "seebeck_coefficient_at_that_power_factor_microvolt_per_K": {"300 K": -133, "600 K": -100}}, "gap_of_these_bands_eV": 1.3}, "ground_state": {"method": "r²SCAN", "program": "dft", "energy_above_hull_meV_per_atom": 66, "magnetic_order": "none"}, "notes_on_the_results": {"notes": ["The bands are r²SCAN's, corrected by a fit to HSE06's own levels at 49 k-points. Near the edges the fit misses a point that is left out of it by about 8 meV, on average.", "The bands have a gap of 1.30 eV, against a gap of 0.98 eV in r²SCAN with spin–orbit coupling.", "Within 0.3 eV of their bottom, the conduction bands have minima at the zone-boundary point k = (0, 1, 0) (one valley) and at Γ (one valley, 0.22 eV higher). Here k is in the reciprocal axes of the conventional cell. Valleys with a barrier of under 15 meV between them count as one. Where two bands cross, the interpolation can make the crossing look like a valley.", "The sums count the calculated bands' states within 1.2 eV of the band edges, with BoltzTraP2's limit on the Fermi function's argument (fd._FD_XMAX) set to 60. For the second set, our script finds the mean squared velocity at each energy in bins of 0.005 meV, on up to eight randomly shifted k-meshes.", "BoltzTraP2 interpolated the bands from 348 k-points that symmetry leaves distinct, and misses further points near the edges by about 1 meV. The crystal's lattice planes lie up to 10.9 Å apart, so each k-point near a band edge was put on a line of 12 across the zone, at right angles to those planes. As a check, the sums were repeated with lines of half as many, and with a Fourier series that is smoother from one line to the next, each time with other random shifts. That changes the given tables of Seebeck coefficients and conductivities by 2% or less, with a coefficient's size taken as at least 86 μV/K and at most 500.", "The undoped values hang on the gap, and the coefficient above all on the assumption that electrons and holes have the same relaxation time. At 600 and 900 K they hold only for a perfect crystal, since a real one's defects can outnumber so few carriers. At 300 K so few carriers cross the gap that they aren't given.", "A null Seebeck coefficient at one doping is where the Fermi level would lie over 0.5 eV beyond the gap, which wasn't calculated.", "The highest power factor is sought among the dopings of 10¹⁷ to 10²¹ per cm³ that give the coefficient the carriers' own sign, and leave the Fermi level within 0.5 eV of the gap. At 300, 600 and 900 K it is still rising at one of those limits. At 300 and 600 K its coefficient is under 100 μV/K in size, so the carriers' own conduction of heat would leave a poor thermoelectric.", "The remaining notes are on the crystal's structure and ground state.", "Another structure of this formula, one built by analogy with a form of ZnP₂, in space group P4_32_12, lies 5 meV per atom below the crystal.", "At its size, the gap in r²SCAN is typically 20 to 40% too narrow, by our tests, and can be under half the real one."]}, "run_times": {"this_property": ["r²SCAN+SOC single point with band energies, 6 runs (18 atoms, 72 k-points): from 7 s (bands at 4 k-points) to 25 s (bands at 25 k-points) on 16 vCPUs, summing to 84 s.", "Gaussian-process model of a hybrid's correction to the bands, 4 runs: 1 to 2 s each on 4 vCPUs (Intel Xeon), summing to 5 s.", "HSE06+SOC single point with band energies, 3 runs (18 atoms, 16 k-points, light settings): from 52 s to 1.7 min (both of those: bands at 12 k-points) on 16 vCPUs, summing to 3.9 min.", "r²SCAN+SOC single point with band energies, 3 runs (18 atoms, 72 k-points, bands at 85 k-points): 37 s to 2.5 min each on 16 vCPUs (Intel Xeon), summing to 4.9 min.", "BoltzTraP2, band interpolation and Boltzmann transport, 3 runs (18 atoms, 15 bands): from 17 s to 25 s (both of those: 348 irreducible k-points) on 4 vCPUs (AMD EPYC), summing to 64 s.", "BoltzTraP2, band interpolation and search for valleys (18 atoms, 15 bands, 99 irreducible k-points): 7 s on 4 vCPUs (AMD EPYC).", "Together these used 2.8 vCPU-hours."]}}